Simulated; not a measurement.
{"formula": "Fr2NbBr5Cl", "space_group": "I4mm", "property": "altermagnetism and spin splitting", "method": {"name": "r²SCAN+rVV10", "program": "dft", "known_error": "Its classing of a given order agreed with a second analysis for all 137 antiferromagnets in our tests, so it is as sure as the calculated order and structure."}, "notes": ["In the calculated order, spins are opposed in half of the Nb–Nb pairs at 7.56 Å and in all at 7.74 Å. The real crystal's pattern can be another.", "The values leave out spin–orbit coupling.", "The remaining notes are on the crystal's structure and ground state.", "Nearly all the compounds of Fr from which the hull is built are copies of like elements' compounds, so a missing competing phase is likelier than usual.", "Without a U, the gap in r²SCAN+rVV10 of a compound with moments on an open d shell can be several times too narrow.", "r²SCAN+rVV10 can choose the wrong magnetic order, or give one to a crystal that really has none."], "structure": {"cell": {"a": 7.738, "c": 10.433}, "sites": [["Fr", "4b", 0, 0.5, 0], ["Nb", "2a", 0, 0, 0.2483], ["Br", "2a", 0, 0, 0.4934], ["Br", "8c", 0.2383, 0.2383, 0.25], ["Cl", "2a", 0, 0, 0.02]], "relaxed_in": "r²SCAN+rVV10", "starting_structure": "a guess, made by putting other elements into another crystal's structure, with its cell estimated from like compounds, by learned potentials and a fit to DFT's volumes"}, "values": {"is_altermagnet": false, "largest_spin_moment_within_a_sphere_μB": 0.62}, "ground_state": {"method": "r²SCAN+rVV10", "program": "dft", "energy_above_hull_meV_per_atom": 1, "magnetic_order": "antiferromagnetic"}, "notes_on_the_results": {"notes": ["It isn't an altermagnet, since a translation takes one spin's atoms to the other's, which makes the two spins' bands the same at every k-point. None of the orders that were searched is one."]}}